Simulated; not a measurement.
{"formula": "FrLiI2", "space_group": "P4/nmm", "property": "effective masses", "method": {"name": "r²SCAN+rVV10 without spin–orbit coupling or phonons, as the bare bands' conductivity masses, averaged over each edge's carriers at 300 K", "program": "The DFT code and BoltzTraP2 26.3.1", "known_error": "In our tests against HSE06 with spin–orbit coupling, r²SCAN's mean masses were 8% off for the electrons of 12 semiconductors and 13% off for the holes of nine, which were mostly too light."}, "notes": ["A carrier's mass is the harmonic mean over directions.", "The distance to the next band is the least at one k-point, among the states within 0.1 eV of the edge.", "Spin–orbit coupling on its heavy atoms can change the masses markedly.", "Spin–orbit coupling splits a degenerate valence top, and can make the holes' density-of-states mass lighter.", "Values are capped at 50 mₑ. A heavier mass is only rough, and the interpolation's noise can make it far too light.", "The remaining notes are on the crystal's structure and ground state.", "Nearly all the compounds of Fr from which the hull is built are copies of like elements' compounds, so a missing competing phase is likelier than usual.", "The gap of a halide in r²SCAN+rVV10 is typically 25 to 35% too narrow, by our tests."], "caution": "Some of these results are doubtful; see the notes after them.", "structure": {"origin_choice": 2, "cell": {"a": 5.6, "c": 10.589}, "sites": [["Fr", "2c", 0.25, 0.25, 0.2933], ["Li", "2c", 0.25, 0.25, 0.9135], ["I", "2a", 0.75, 0.25, 0], ["I", "2c", 0.25, 0.25, 0.6581]], "relaxed_in": "r²SCAN+rVV10", "starting_structure": "a guess, made by putting other elements into another crystal's structure, with its cell estimated from like compounds, by learned potentials and a fit to DFT's volumes"}, "values": {"electron_mass_mₑ": 0.32, "electron_masses_by_direction_mₑ": {"in the ab plane": 0.3, "along c": 0.37}, "electron_density_of_states_mass_mₑ": 0.31, "effective_density_of_conduction_states_at_300_K_per_cm3": 4.4e+18, "conduction_bottom_at": "Γ", "distance_to_the_next_conduction_band_eV": 0.16, "hole_mass_mₑ": 0.66, "hole_masses_by_direction_mₑ": {"in the ab plane": 0.44, "along c": "over 50"}, "hole_density_of_states_mass_mₑ": 3.3, "effective_density_of_valence_states_at_300_K_per_cm3": 1.5e+20, "valence_top_at": "A", "distance_to_the_next_valence_band_eV": 0.0}, "ground_state": {"method": "r²SCAN+rVV10", "program": "dft", "energy_above_hull_meV_per_atom": 7, "magnetic_order": "none"}, "notes_on_the_results": {"notes": ["Holes, whose edge lies at A: 0.44 mₑ in the ab plane and over 270 along c, with a harmonic mean of 0.66. Their density-of-states mass, with all bands and valleys, is 3.28 mₑ. Two bands meet at the edge, to within 5 meV.", "With spin–orbit coupling the valence top is at M, so the holes' masses may differ from these."]}, "run_times": {"this_property": ["r²SCAN+rVV10 single point with band energies, 2 runs (8 atoms, 36 k-points): 15 s (bands at 1 k-point) and 24 s (bands at 30 k-points) on 4 vCPUs (Intel Xeon).", "r²SCAN+rVV10 single point with band energies, 5 runs (8 atoms, 36 k-points): from 23 s (bands at 146 k-points) to 66 s (bands at 320 k-points) on 16 vCPUs (Intel Xeon), summing to 3.2 min.", "BoltzTraP2, band interpolation and Boltzmann transport (8 atoms, 6 bands, 629 irreducible k-points): 14 s on 4 vCPUs (AMD EPYC).", "Together these used 54 vCPU-minutes."]}}